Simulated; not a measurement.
{"formula": "SrSnSe2", "space_group": "P2_1/c", "property": "orbital make-up of the electronic states", "method": {"name": "r²SCAN+rVV10, with Löwdin's projections of the states", "program": "our DFT code", "known_error": "In our tests on 61 crystals, our DFT code and VASP agreed within 0.05 eV on a centre and 1 point on a share nine times in ten, but another choice of orbitals often changes a share by 10 to 60% of itself, and typically moves a centre by 0.1 eV, or by 0.3 for an early metal's d and 0.7 for a metal's p."}, "notes": ["Our DFT code projects the states on free atoms' orbitals, made orthogonal by Löwdin's method, and our own script averages over energy, so counts and shares are approximate.", "A shell's centre is the mean energy of the middle 80% of its filled states, over all its element's atoms, and its marks are the means around their 10% and 90% points. Its count includes its share of the bonds, so a formally empty shell has one too.", "Energies are from the valence-band top, and states are counted down to −17 eV. A shell may have gaps between its marks, so its centre is a mean and needn't be a level. Weight in a distant band can pull a mark far out, and the centre too.", "The shares of the highest filled and the lowest empty state are means over any states that are degenerate with them. Those within 0.3 eV can differ, since a flatter band nearby can outweigh that state.", "The rest of the states lies in shells that aren't named, such as most elements' outer s, or in no orbital, as between the atoms. Most metals' empty p shells aren't projected on, so their neighbours' counts and shares take in part of that weight.", "The empty d shell of Sr is projected on for the shares, and not for the counts.", "The d shell of Sr is wide enough to take in part of the neighbours' states, so its weight in the filled states can be too high.", "These states are calculated without spin–orbit coupling, which would split Se 4p and Sn 5p.", "The remaining notes are on the crystal's structure and ground state.", "The gap in r²SCAN+rVV10 is typically 20 to 30% too narrow, by our tests."], "structure": {"cell": {"a": 6.181, "b": 12.275, "c": 6.206, "beta": 94.65}, "sites": [["Sr", "4e", 0.0344, 0.1242, 0.2638], ["Sn", "4e", 0.4795, 0.63, 0.7103], ["Se", "4e", 0.0774, 0.1235, 0.7674], ["Se", "4e", 0.462, 0.6478, 0.1529]], "relaxed_in": "r²SCAN+rVV10", "starting_structure": "a guess, made by putting other elements into a known structure and scaling its cell"}, "values": {"filled_shells": {"Sn 5s": {"electrons_per_atom": 1.8, "centre_eV": -5.83, "lower_mark_eV": -9.3, "upper_mark_eV": -0.9}, "Sn 5p": {"electrons_per_atom": 1.9, "centre_eV": null, "lower_mark_eV": null, "upper_mark_eV": -0.9}, "Se 4p": {"electrons_per_atom": 4.9, "centre_eV": -2.54, "lower_mark_eV": -4.6, "upper_mark_eV": -1.3}}, "shares_within_0.3_eV_of_the_valence_band_top_percent": {"Se 4p": 42, "Sn 5s": 26, "Sn 5p": 26, "Sr 4d": 3, "the rest": 3}, "shares_within_0.3_eV_of_the_conduction_band_bottom_percent": {"Sn 5p": 63, "Se 4p": 10, "Sr 4d": 8, "Sn 5s": 6, "the rest": 12}, "shares_of_the_highest_filled_state_percent": {"Se 4p": 41, "Sn 5s": 30, "Sn 5p": 25, "Sr 4d": 2, "the rest": 2}, "shares_of_the_lowest_empty_state_percent": {"Sn 5p": 63, "Se 4p": 10, "Sn 5s": 7, "Sr 4d": 6, "the rest": 15}}, "ground_state": {"method": "r²SCAN+rVV10", "program": "our DFT code", "energy_above_hull_meV_per_atom": 9, "magnetic_order": "none"}, "notes_on_the_results": {"notes": ["Part of Sn 5p lies far down, among the s bands, which pull its lower mark down to −11.4 eV, and can pull its centre too, which comes out at −3.63 eV, so neither is given as a value."]}, "run_times": {"this_property": ["Our DFT code, r²SCAN+rVV10 single point with density of states, 2 runs (16 atoms, 48 k-points, 405-point k-mesh for the density of states): 49 to 62 s each on 16 vCPUs (AMD EPYC).", "Of these, the runs added for the analysis of the shells (methods run: r²SCAN+rVV10) used 13 vCPU-minutes.", "Of these, the runs added for the analysis of the band edges (methods run: r²SCAN+rVV10) used 17 vCPU-minutes.", "A calculation may also rest on runs that weren't added for it."]}}